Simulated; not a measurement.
{"material": "P6/mmm LaGa₂(10-11) on R-3m NaHF₂(01-12)", "family": "metals on semiconductors and insulators", "design": {"substrate": "NaHF2", "film": "LaGa2", "fit": 1}, "method": "One abrupt interface between two stoichiometric slabs in vacuum, at 0 K, with the film strained to the substrate. Indices are on the axes of each space group's standard setting. Each crystal was relaxed beforehand in r²SCAN+rVV10 in VASP. The learned potential PET-MAD ranked its faces and endings, and with D3 chose the arrangement, and but for magnetic metals and some other magnets set the film's thinning and inner displacements and each slab's far face, which DFT holds as they are. r²SCAN+rVV10 in our DFT code (PAW, 480 eV, dipole correction) relaxed up to 6 Å on each side of the interface, and the same atoms of each slab alone, for up to three pairs of endings. The values are those of the pair with the highest work of separation less the cost of its two cuts, which is the potential's less what the bare slabs gain in DFT. Band edges are those of the unstrained bulk crystals in HSE06, plus any spin–orbit shift from r²SCAN in VASP, lined up by the atoms' potentials in each slab's middle, and followed to the interface along any field there.", "check_against_measurements": {"summary": "The barriers were compared with published measurements on 249 pairs, whatever face was measured and with a pair's two barriers related by its measured gap, and were 0.45 eV off for electrons and 0.53 for holes (root mean square), with the largest misses on wide gaps. Their differences between two substrates under one metal beat predicting none, though for electrons only narrowly without the gaps of over 5 eV, but those between two metals on one substrate didn't: they were 0.44 eV off against 0.38, though 70% of those measured at 0.2 eV or more had the right sign. The works were compared with those of 62 pairs, mostly from liquid drops on ceramics or glass and then raised by 28% (the median by which the solid metals' calculated surface energies exceed their liquids' measured surface tensions), and were 0.76 J/m² too high on average, most of all on nitrides, SiC and diamond, and their differences were worse than predicting none (1.04 against 0.54 J/m²). The dipole is unchecked. Where two metals' barriers were calculated to differ by 0.65 eV or more, the measured difference was typically a third of that, so a ranking of metals is the calculation's, and may not hold in real contacts. The 25 electron barriers that were calculated at 0.6 eV or less, with 1.5 eV or more for holes, were 0.5 eV too low on average. About a fifth of the library was added after this comparison: most of its magnets, ordered alloys and semimetals, every crystal of over 24 atoms, and those with Pr, Nd or a noble gas. Eleven electron barriers with those metals, seven of them Cr's, were then 0.77 eV off, or 0.43 without Cr on BN, which was 2.2 eV too low. Three more were stopped unfinished.", "properties": {"electron barrier": {"bar": "missed, with an error in a change of substrate of 0.63 eV, against a bar of 0.40 and 1.31 for predicting no change", "least_change_taken_as_resolved": "0.65 eV"}, "hole barrier": {"bar": "missed, with an error in a change of substrate of 0.80 eV, against a bar of 0.40 and 1.71 for predicting no change", "least_change_taken_as_resolved": "0.8 eV"}}, "failed": {"a barrier's change between two metals on one substrate": "an error of 0.44 eV, against a bar of 0.40 and 0.38 for predicting no change", "work of separation": "an error in a change of 1.04 J/m², against a bar of 0.45 and 0.54 for predicting no change"}}, "known_limit": "Against measurements of liquid metals on crystals with a gap, this method's works of separation did worse than predicting no change. They are those of ideal, clean faces, and can be many times the measured ones, above all on diamond, SiC and nitrides. Our DFT code often warns that a k-mesh, which is shifted off Γ, lacks the crystal's symmetry. For 107 bulk crystals with that warning, the HSE06 gaps were within 0.1 eV of VASP's. Its effect on the slabs is untested.", "warnings": ["Nothing tests how far the two crystals would react in time, or whether this interface could be grown. Other faces, endings or oxygen contents can give very different values."], "caution": "Some of these results are doubtful; see the notes after them.", "substrate": {"formula": "NaHF2", "space_group": "R-3m", "lattice_lengths_A": [3.359, 3.359, 13.72], "face": "(01-12)", "cells_in_the_ending": 1, "outer_planes_before_relaxing": "F, NaH at 0.4 Å, F at 0.9 Å, F at 2.7 Å", "on_the_relaxed_bare_face": "each element's outermost atom lies at a depth of 0.0 Å for F, 0.4 Å for H and 0.5 Å for Na", "hse06_gap_eV": 9.41, "r2scan_rvv10_gap_without_spin_orbit_coupling_eV": 7.84, "spin_orbit_coupling_included": false, "bare_ionisation_energy_eV": 9.85, "bare_electron_affinity_eV": 0.44}, "film": {"formula": "LaGa2", "space_group": "P6/mmm", "lattice_lengths_A": [4.283, 4.283, 4.457], "face": "(10-11)", "cells_in_the_ending": 1, "outer_planes_before_relaxing": "Ga, La at 0.5 Å, Ga at 1.0 Å, Ga at 2.9 Å", "on_the_relaxed_bare_face": "each element's outermost atom lies at a depth of 0.0 Å for Ga and 0.3 Å for La", "note": "The lattice lengths are the unstrained crystal's, and the bare levels the strained film's.", "bare_work_function_eV": 3.68}, "fit": "4 cells of LaGa₂(10-11) on 6 of NaHF₂(01-12), with [1-210] along [4-1-3-1], in 100.1 Å² and 228 atoms; the film is strained by +4.1% and −3.2% in the plane and −0.1% along its normal", "values": {"electron_barrier_eV": 2.11, "hole_barrier_eV": 7.31, "work_of_separation_J_per_m2": 0.47, "shortest_distance_across_A": 2.52, "interface_dipole_eV": 1.13}, "standard_errors": {}, "definitions": {"electron_barrier_eV": "The substrate's conduction edge less the Fermi level.", "hole_barrier_eV": "The Fermi level less the substrate's valence edge.", "work_of_separation_J_per_m2": "The energy to part the interface into two relaxed slabs, with the film still strained.", "shortest_distance_across_A": "The shortest distance between an atom of the substrate and one of the film.", "interface_dipole_eV": "How far joining raises the film's levels against the substrate's, from where a common vacuum level puts them."}, "search": ["the learned potential PET-MAD, with D3's dispersion, relaxed 32 placings, and has a work of separation of 0.62 J/m² for this one", "NaHF₂ ends, before relaxing and in one cell of its face, in F, NaH at 0.4 Å, F at 0.9 Å, F at 2.7 Å", "LaGa₂ ends, before relaxing and in one cell of its face, in Ga, La at 0.5 Å, Ga at 1.0 Å, Ga at 2.9 Å"], "other_endings": [], "bonding": "shortest distance across 2.52 Å (La–F, the film's atom first); contacts within 1.17 times their covalent radii and 0.7 Å of both atoms' shortest: La–F 5.0 per nm² at 2.52–3.07 Å, Ga–Na 3.0 per nm² at 3.10–3.14 Å", "structure": {"cell_A": [[6.718, 4.968, 0.0], [-6.718, 9.935, 0.0], [0.0, 0.0, 44.8]], "symbols": "F Na H F F Na H F F Na H F F Na H F F Na H F F Na H F F Na H F F Na H F F Na H F F Na H F F Na H F F Na H F F Na H F F Na H F F Na H F F Na H F F Na H F F Na H F F Na H F F Na H F F Na H F F Na H F F Na H F F Na H F F Na H F F Na H F F Na H F F Na H F F Na H F F Na H F F Na H F F Na H F F Na H F F Na H F F Na H F F Na H F F Na H F F Na H F F Na H F F Na H F F Na H F F Na H F Ga La Ga Ga La Ga Ga La Ga Ga La Ga Ga La Ga Ga La Ga Ga La Ga Ga La Ga Ga La Ga Ga La Ga Ga La Ga Ga La Ga Ga La Ga Ga La Ga Ga La Ga Ga La Ga Ga La Ga Ga La Ga Ga La Ga Ga La Ga", "substrate_atoms": 168, "positions_from_the_learned_potential_A": [[-1.68, 6.55, 6.72], [-0.0, 7.92, 7.16], [-1.68, 5.53, 7.08], [-1.68, 9.38, 7.5], [-0.0, 7.75, 9.41], [-1.68, 9.2, 9.8], [-0.0, 6.71, 9.85], [-0.0, 5.66, 10.28], [-1.68, 8.92, 12.09], [-0.0, 5.39, 12.53], [-1.68, 7.88, 12.53], [-1.68, 6.83, 12.97], [-0.0, 5.09, 14.76], [-1.68, 6.53, 15.21], [-0.0, 9.01, 15.21], [-3.36, 7.97, 15.65], [-1.68, 6.23, 17.44], [-0.0, 7.66, 17.89], [-1.68, 5.18, 17.89], [-1.68, 9.1, 18.33], [-0.05, 7.46, 20.17], [-1.68, 8.95, 20.6], [0.02, 6.42, 20.55], [-3.48, 5.37, 21.11], [-1.57, 8.76, 23.04], [-3.24, 5.78, 23.34], [-1.4, 7.9, 23.59], [-1.21, 6.77, 24.15], [-1.68, 11.52, 6.72], [-0.0, 12.89, 7.16], [-1.68, 10.49, 7.08], [5.04, 4.42, 7.5], [-0.0, 12.72, 9.41], [5.04, 4.23, 9.8], [-0.0, 11.68, 9.85], [-0.0, 10.63, 10.28], [5.04, 3.95, 12.09], [-0.0, 10.36, 12.53], [-1.68, 12.84, 12.53], [-1.68, 11.8, 12.97], [-0.0, 10.06, 14.76], [-1.68, 11.5, 15.21], [-0.0, 13.98, 15.21], [3.36, 3.0, 15.65], [-1.68, 11.19, 17.44], [-0.0, 12.63, 17.89], [-1.68, 10.15, 17.89], [5.04, 4.13, 18.33], [-0.0, 12.31, 20.23], [5.06, 3.93, 20.54], [0.02, 11.32, 20.74], [-3.45, 10.26, 21.25], [5.08, 3.98, 22.86], [-3.4, 10.25, 23.46], [-1.75, 13.0, 23.34], [-1.93, 11.92, 23.94], [1.68, 1.58, 6.72], [3.36, 2.96, 7.16], [-5.04, 10.49, 7.08], [1.68, 4.42, 7.5], [3.36, 2.78, 9.41], [1.68, 4.23, 9.8], [-3.36, 11.68, 9.85], [-3.36, 10.63, 10.28], [1.68, 3.95, 12.09], [-3.36, 10.36, 12.53], [1.68, 2.91, 12.53], [1.68, 1.86, 12.97], [-3.36, 10.06, 14.76], [1.68, 1.56, 15.21], [3.36, 4.04, 15.21], [0.0, 3.0, 15.65], [1.68, 1.26, 17.44], [3.36, 2.7, 17.89], [-5.04, 10.15, 17.89], [1.68, 4.13, 18.33], [-3.34, 12.3, 20.24], [1.71, 3.88, 20.54], [-3.39, 11.33, 20.72], [0.1, 0.34, 20.95], [1.79, 3.68, 23.0], [-0.09, 0.75, 23.1], [1.76, 2.83, 23.65], [1.72, 1.77, 24.27], [1.68, 6.55, 6.72], [3.36, 7.92, 7.16], [1.68, 5.53, 7.08], [1.68, 9.38, 7.5], [3.36, 7.75, 9.41], [1.68, 9.2, 9.8], [3.36, 6.71, 9.85], [3.36, 5.66, 10.28], [1.68, 8.92, 12.09], [3.36, 5.39, 12.53], [1.68, 7.88, 12.53], [1.68, 6.83, 12.97], [3.36, 5.09, 14.76], [1.68, 6.53, 15.21], [3.36, 9.01, 15.21], [0.0, 7.97, 15.65], [1.68, 6.23, 17.44], [3.36, 7.66, 17.89], [1.68, 5.18, 17.89], [1.68, 9.1, 18.33], [3.38, 7.44, 20.17], [1.66, 8.84, 20.57], [3.36, 6.4, 20.55], [0.08, 5.34, 20.96], [2.04, 9.12, 24.07], [0.22, 5.35, 23.18], [1.85, 8.0, 23.34], [1.68, 7.22, 22.73], [1.68, 11.52, 6.72], [-3.36, 7.92, 7.16], [1.68, 10.49, 7.08], [-5.04, 9.38, 7.5], [-3.36, 7.75, 9.41], [-5.04, 9.2, 9.8], [-3.36, 6.71, 9.85], [-3.36, 5.66, 10.28], [-5.04, 8.92, 12.09], [-3.36, 5.39, 12.53], [-5.04, 7.88, 12.53], [1.68, 11.8, 12.97], [-3.36, 5.09, 14.76], [1.68, 11.5, 15.21], [-3.36, 9.01, 15.21], [0.0, 12.93, 15.65], [1.68, 11.19, 17.44], [-3.36, 7.66, 17.89], [1.68, 10.15, 17.89], [-5.04, 9.1, 18.33], [-3.31, 7.44, 20.2], [-5.03, 8.81, 20.53], [-3.41, 6.4, 20.63], [0.02, 10.29, 21.28], [-5.44, 9.19, 23.98], [0.02, 10.45, 23.56], [-5.27, 8.01, 23.51], [1.62, 12.08, 23.02], [5.04, 6.55, 6.72], [-0.0, 2.96, 7.16], [5.04, 5.53, 7.08], [-1.68, 4.42, 7.5], [-0.0, 2.78, 9.41], [-1.68, 4.23, 9.8], [-0.0, 1.74, 9.85], [-0.0, 0.69, 10.28], [-1.68, 3.95, 12.09], [-0.0, 0.42, 12.53], [-1.68, 2.91, 12.53], [5.04, 6.83, 12.97], [-0.0, 0.12, 14.76], [5.04, 6.53, 15.21], [-0.0, 4.04, 15.21], [3.36, 7.97, 15.65], [5.04, 6.23, 17.44], [-0.0, 2.7, 17.89], [5.04, 5.18, 17.89], [-1.68, 4.13, 18.33], [-0.01, 2.48, 20.2], [-1.71, 4.0, 20.58], [0.04, 1.44, 20.54], [3.34, 5.32, 20.96], [-1.68, 4.25, 22.92], [3.33, 5.49, 23.19], [-1.76, 3.12, 23.02], [4.9, 6.97, 22.98], [-1.36, 11.09, 38.08], [1.63, 10.44, 37.8], [-0.33, 13.25, 37.41], [0.41, 8.51, 35.54], [-1.53, 11.34, 34.92], [1.6, 10.44, 34.56], [0.71, 11.76, 32.66], [0.47, 8.38, 32.18], [-1.45, 11.2, 31.69], [2.73, 8.75, 29.75], [0.8, 11.62, 29.47], [0.5, 8.28, 28.91], [-0.4, 9.68, 27.03], [2.62, 8.76, 26.44], [0.62, 11.84, 26.44], [3.68, 7.36, 38.08], [-0.05, 1.75, 37.8], [-2.01, 4.56, 37.41], [5.45, 4.79, 35.54], [3.51, 7.61, 34.92], [-0.08, 1.75, 34.56], [-0.97, 3.07, 32.66], [5.51, 4.65, 32.18], [3.59, 7.48, 31.69], [-5.75, 10.08, 29.8], [-0.88, 2.89, 29.4], [5.6, 4.46, 28.72], [4.7, 5.85, 26.72], [-5.63, 10.02, 26.33], [-1.08, 3.14, 26.25], [-4.72, 8.6, 38.08], [-1.73, 7.96, 37.8], [-3.69, 10.77, 37.41], [-2.95, 6.03, 35.54], [-4.88, 8.85, 34.92], [-1.76, 7.96, 34.56], [-2.65, 9.28, 32.66], [-2.89, 5.9, 32.18], [-4.81, 8.72, 31.69], [-0.64, 6.28, 29.78], [-2.57, 9.13, 29.45], [-2.87, 5.79, 28.9], [-3.74, 7.12, 26.94], [-0.7, 6.3, 26.54], [-2.69, 9.29, 26.36], [0.32, 4.88, 38.08], [3.31, 4.23, 37.8], [1.35, 7.04, 37.41], [2.09, 2.3, 35.54], [0.15, 5.13, 34.92], [3.28, 4.23, 34.56], [2.39, 5.56, 32.66], [2.15, 2.17, 32.18], [0.23, 4.99, 31.69], [-2.37, 12.56, 29.8], [2.52, 5.42, 29.39], [2.25, 1.96, 28.74], [1.21, 3.59, 27.09], [-2.36, 12.43, 26.38], [2.3, 5.62, 26.21]], "relaxed_positions_A": [[-1.68, 6.55, 6.72], [-0.0, 7.92, 7.16], [-1.68, 5.53, 7.08], [-1.68, 9.38, 7.5], [-0.0, 7.75, 9.41], [-1.68, 9.2, 9.8], [-0.0, 6.71, 9.85], [-0.0, 5.66, 10.28], [-1.68, 8.92, 12.09], [0.0, 5.39, 12.53], [-1.68, 7.88, 12.53], [-1.68, 6.83, 12.97], [0.0, 5.09, 14.76], [-1.68, 6.53, 15.21], [0.0, 9.01, 15.21], [-3.36, 7.97, 15.65], [-1.68, 6.23, 17.44], [0.0, 7.66, 17.89], [-1.68, 5.18, 17.89], [-1.68, 9.1, 18.33], [-0.05, 7.45, 20.12], [-1.68, 8.91, 20.63], [0.01, 6.38, 20.52], [-3.48, 5.35, 21.07], [-1.57, 8.78, 22.97], [-3.25, 5.83, 23.38], [-1.38, 7.9, 23.52], [-1.19, 6.8, 24.07], [-1.68, 11.52, 6.72], [-0.0, 12.89, 7.16], [-1.68, 10.49, 7.08], [5.04, 4.42, 7.5], [-0.0, 12.72, 9.41], [5.04, 4.23, 9.8], [-0.0, 11.68, 9.85], [-0.0, 10.63, 10.28], [5.04, 3.95, 12.09], [0.0, 10.36, 12.53], [-1.68, 12.84, 12.53], [-1.68, 11.8, 12.97], [0.0, 10.06, 14.76], [-1.68, 11.5, 15.21], [0.0, 13.98, 15.21], [3.36, 3.0, 15.65], [-1.68, 11.19, 17.44], [0.0, 12.63, 17.89], [-1.68, 10.15, 17.89], [5.04, 4.13, 18.33], [-0.02, 12.3, 20.17], [5.06, 3.9, 20.57], [0.03, 11.28, 20.7], [-3.44, 10.24, 21.19], [5.05, 4.0, 22.85], [-3.39, 10.22, 23.44], [-1.78, 12.99, 23.32], [-1.94, 11.91, 23.87], [1.68, 1.58, 6.72], [3.36, 2.96, 7.16], [-5.04, 10.49, 7.08], [1.68, 4.42, 7.5], [3.36, 2.78, 9.41], [1.68, 4.23, 9.8], [-3.36, 11.68, 9.85], [-3.36, 10.63, 10.28], [1.68, 3.95, 12.09], [-3.36, 10.36, 12.53], [1.68, 2.91, 12.53], [1.68, 1.86, 12.97], [-3.36, 10.06, 14.76], [1.68, 1.56, 15.21], [3.36, 4.04, 15.21], [0.0, 3.0, 15.65], [1.68, 1.26, 17.44], [3.36, 2.7, 17.89], [-5.04, 10.15, 17.89], [1.68, 4.13, 18.33], [-3.33, 12.29, 20.18], [1.72, 3.86, 20.58], [-3.4, 11.3, 20.67], [0.1, 0.33, 20.95], [1.83, 3.79, 22.84], [-0.16, 0.77, 23.13], [1.78, 2.82, 23.47], [1.72, 1.81, 23.97], [1.68, 6.55, 6.72], [3.36, 7.92, 7.16], [1.68, 5.53, 7.08], [1.68, 9.38, 7.5], [3.36, 7.75, 9.41], [1.68, 9.2, 9.8], [3.36, 6.71, 9.85], [3.36, 5.66, 10.28], [1.68, 8.92, 12.09], [3.36, 5.39, 12.53], [1.68, 7.88, 12.53], [1.68, 6.83, 12.97], [3.36, 5.09, 14.76], [1.68, 6.53, 15.21], [3.36, 9.01, 15.21], [0.0, 7.97, 15.65], [1.68, 6.23, 17.44], [3.36, 7.66, 17.89], [1.68, 5.18, 17.89], [1.68, 9.1, 18.33], [3.38, 7.45, 20.1], [1.66, 8.78, 20.65], [3.38, 6.38, 20.5], [0.06, 5.33, 20.91], [2.02, 9.12, 23.98], [0.25, 5.34, 23.18], [1.83, 8.03, 23.27], [1.67, 7.26, 22.62], [1.68, 11.52, 6.72], [-3.36, 7.92, 7.16], [1.68, 10.49, 7.08], [-5.04, 9.38, 7.5], [-3.36, 7.75, 9.41], [-5.04, 9.2, 9.8], [-3.36, 6.71, 9.85], [-3.36, 5.66, 10.28], [-5.04, 8.92, 12.09], [-3.36, 5.39, 12.53], [-5.04, 7.88, 12.53], [1.68, 11.8, 12.97], [-3.36, 5.09, 14.76], [1.68, 11.5, 15.21], [-3.36, 9.01, 15.21], [0.0, 12.93, 15.65], [1.68, 11.19, 17.44], [-3.36, 7.66, 17.89], [1.68, 10.15, 17.89], [-5.04, 9.1, 18.33], [-3.32, 7.42, 20.15], [-5.04, 8.73, 20.62], [-3.41, 6.36, 20.6], [0.04, 10.28, 21.23], [-5.45, 9.2, 23.91], [0.02, 10.46, 23.59], [-5.28, 8.05, 23.42], [1.62, 12.15, 22.86], [5.04, 6.55, 6.72], [-0.0, 2.96, 7.16], [5.04, 5.53, 7.08], [-1.68, 4.42, 7.5], [-0.0, 2.78, 9.41], [-1.68, 4.23, 9.8], [-0.0, 1.74, 9.85], [-0.0, 0.69, 10.28], [-1.68, 3.95, 12.09], [0.0, 0.42, 12.53], [-1.68, 2.91, 12.53], [5.04, 6.83, 12.97], [0.0, 0.12, 14.76], [5.04, 6.53, 15.21], [0.0, 4.04, 15.21], [3.36, 7.97, 15.65], [5.04, 6.23, 17.44], [0.0, 2.7, 17.89], [5.04, 5.18, 17.89], [-1.68, 4.13, 18.33], [0.01, 2.45, 20.15], [-1.7, 3.93, 20.62], [0.05, 1.4, 20.52], [3.36, 5.32, 20.87], [-1.69, 4.29, 22.9], [3.32, 5.53, 23.18], [-1.79, 3.15, 22.92], [4.87, 7.02, 22.73], [-1.39, 11.07, 38.12], [1.6, 10.43, 37.84], [-0.36, 13.24, 37.45], [0.38, 8.5, 35.59], [-1.56, 11.32, 34.96], [1.57, 10.43, 34.6], [0.68, 11.75, 32.7], [0.44, 8.37, 32.22], [-1.48, 11.19, 31.74], [2.67, 8.81, 29.86], [0.78, 11.59, 29.45], [0.56, 8.18, 28.85], [-0.41, 9.66, 27.06], [2.63, 8.69, 26.4], [0.65, 11.78, 26.37], [3.65, 7.35, 38.12], [-0.08, 1.74, 37.84], [-2.04, 4.54, 37.45], [5.42, 4.78, 35.59], [3.48, 7.6, 34.96], [-0.11, 1.73, 34.6], [-1.0, 3.06, 32.7], [5.48, 4.64, 32.22], [3.56, 7.46, 31.74], [-5.76, 10.08, 29.86], [-0.91, 2.86, 29.39], [5.61, 4.43, 28.76], [4.64, 5.89, 26.88], [-5.66, 9.93, 26.35], [-1.04, 3.09, 26.23], [-4.75, 8.59, 38.12], [-1.76, 7.95, 37.84], [-3.72, 10.75, 37.45], [-2.98, 6.02, 35.59], [-4.91, 8.84, 34.96], [-1.79, 7.94, 34.6], [-2.68, 9.27, 32.7], [-2.92, 5.88, 32.22], [-4.84, 8.71, 31.74], [-0.69, 6.32, 29.86], [-2.59, 9.09, 29.43], [-2.83, 5.71, 28.86], [-3.74, 7.1, 26.97], [-0.69, 6.26, 26.5], [-2.68, 9.24, 26.3], [0.29, 4.87, 38.12], [3.28, 4.22, 37.84], [1.32, 7.03, 37.45], [2.06, 2.29, 35.59], [0.12, 5.11, 34.96], [3.25, 4.22, 34.6], [2.36, 5.54, 32.7], [2.12, 2.16, 32.22], [0.2, 4.98, 31.74], [-2.39, 12.57, 29.86], [2.49, 5.39, 29.36], [2.26, 1.94, 28.77], [1.23, 3.51, 27.07], [-2.35, 12.39, 26.37], [2.31, 5.53, 26.14]], "largest_force_eV_per_A": 0.031}, "notes_on_the_results": {"warnings": ["The joined cell has rearranged, moving an atom of F in NaHF₂ by 1.4 Å, and another search could end elsewhere."]}, "run_times": ["structure search with the learned potential PET-MAD and D3 (228 atoms): 816 s on 16 vCPUs (AMD EPYC).", "r²SCAN+rVV10 potentials and edges of a bulk crystal in our DFT code (4 atoms): 4 s on 16 vCPUs (AMD EPYC).", "HSE06 band edges of a bulk crystal in our DFT code (4 atoms): 9 s on 16 vCPUs (Intel Xeon).", "r²SCAN+rVV10 relaxation of a slab in our DFT code, 3 runs (60 to 228 atoms): 77 to 802 s each on 16 vCPUs (AMD EPYC).", "r²SCAN+rVV10 single point of a slab in our DFT code (228 atoms): 207 s on 60 vCPUs (AMD EPYC).", "r²SCAN+rVV10 single point of a slab in our DFT code, 2 runs (60 to 168 atoms): 37 to 169 s each on 16 vCPUs (AMD EPYC, Intel Xeon)."]}